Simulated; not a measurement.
{"formula": "Fr2EuCl4", "space_group": "I4/mmm", "property": "magnetic ground state among collinear orders", "method": {"name": "r²SCAN+rVV10", "program": "dft", "known_error": "On compounds whose moments are Eu's in our tests, it told rightly whether a magnet has a net moment or is an antiferromagnet in 40 of 65, gave a net moment to 25 of the 51 antiferromagnets, and gave moments to all 6 that have no magnetic order."}, "notes": ["The moments are spins alone, and a site's is that within a sphere whose radius is about 0.4 of its atom's shortest bond.", "The values with spin–orbit coupling rest on a further run, with no atom moved and the spins started along c. All the others leave it out.", "Nearly all the compounds of Fr from which the hull is built are copies of like elements' compounds, so a missing competing phase is likelier than usual.", "r²SCAN can make the volume of a compound of divalent Eu 5% too small.", "r²SCAN puts europium's filled 4f states too high, so the real gap may be much wider than r²SCAN's.", "With spin–orbit coupling a gap in r²SCAN+rVV10 is usually too narrow, so it needn't be nearer the real one than the gap without."], "caution": "Some of these results are doubtful; see the notes after them.", "structure": {"cell": {"a": 5.551, "c": 17.573}, "sites": [["Fr", "4e", 0, 0, 0.3578], ["Eu", "2a", 0, 0, 0], ["Cl", "4c", 0, 0.5, 0], ["Cl", "4e", 0, 0, 0.1612]], "relaxed_in": "r²SCAN+rVV10", "starting_structure": "a guess, made by putting other elements into another crystal's structure, with its cell estimated from like compounds, by learned potentials and a fit to DFT's volumes"}, "values": {"magnetic_order": "ferromagnetic", "kind_of_order_is_decided_in_this_method": false, "net_moment_μB_per_formula_unit": 7.0, "magnetisation_T": 0.3, "site_moments_μB": {"Eu": 6.83}, "with_spin_orbit": {"sizes_of_spin_moments_μB": {"Eu": 6.8}, "net_spin_moment_μB_per_formula_unit": 6.98}, "without_it_on_the_same_k_points": {"sizes_of_spin_moments_μB": {"Eu": 6.83}, "net_spin_moment_μB_per_formula_unit": 7.0}, "list_of_orders": [{"order": "parallel spins", "energy_meV_per_magnetic_atom": 0}, {"order": "spins opposed in none of the Eu–Eu pairs at 5.55 Å and all at 9.62 Å", "energy_meV_per_magnetic_atom": 0.1}, {"order": "spins opposed in half of the Eu–Eu pairs at 5.55 Å and half at 9.62 Å", "energy_meV_per_magnetic_atom": 1.6}, {"order": "spins opposed in all of the Eu–Eu pairs at 5.55 Å and half at 9.62 Å", "energy_meV_per_magnetic_atom": 3.1}]}, "ground_state": {"method": "r²SCAN+rVV10", "program": "dft", "energy_above_hull_meV_per_atom": 17}, "notes_on_the_results": {"notes": ["By their coarse meshes of k-points, the list's energies can be several meV off.", "The magnetic order is undecided, since the lowest states are too close to rank with confidence. One of them has opposed spins and no net moment, and the values are for another. The pairs that Cl bridges at over 140° are Eu–Cl–Eu at 5.55 Å (180°).", "This is the lowest state found from four collinear starts. The list's distances and energies, per Eu, are from rougher runs with fewer k-points, on the structure relaxed from parallel spins. With the full k-points, and relaxed only where that promised a gain, the best other state lies within 0.1 meV per Eu of it. In the rougher runs, an opposed order at +3.1 meV per Eu has a gap in r²SCAN+rVV10 that is 0.06 eV wider than parallel spins'."]}}